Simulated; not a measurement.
{"series": "Crystals of I and Zr", "what_changes": "the composition, and with it the structure", "about": "These values are gathered from the members' own records, and the series may have further members that aren't given here. A pair of members is compared in the methods that have both. The methods disagree on it if two put it in opposite orders, each by more than any stated margin, and it's otherwise too close to tell if one is within that margin. Signs are counted likewise. A percentage is null where the mean size is within the margin. Agreement between methods doesn't show that they're right.", "quantities": [{"quantity": "the static energy of formation from the elements, in eV an atom", "methods_and_checks": ["Plane-wave PAW DFT, with no Hubbard U or spin–orbit coupling. rev-vdW-DF2 made the structures, and the other functionals are single points on those. Each energy had a search for lower electronic states, and is extrapolated to no smearing. optB88-vdW is close kin to rev-vdW-DF2, so their agreement shows little, and RPBE has no dispersion, which leaves layered and molecular crystals strained or unbound. I is counted from the free molecule. This sort of solid hasn't been checked against measurements here."], "members": [{"member": "ZrI4 in C2/c (15)", "rev-vdW-DF2": -1.246, "r²SCAN+rVV10": -1.385, "optB88-vdW": -1.326, "RPBE": -0.933}, {"member": "ZrI3 in P6_3/mcm (193)", "rev-vdW-DF2": -1.266, "r²SCAN+rVV10": -1.417, "optB88-vdW": -1.339, "RPBE": -0.964}, {"member": "ZrI2 in Pmn2_1 (31)", "rev-vdW-DF2": -1.187, "r²SCAN+rVV10": -1.321, "optB88-vdW": -1.238, "RPBE": -0.851}], "agreement": {"margin": 0.01, "all methods": {"on_each_member's_sign": {"agree": 3, "disagree": 0}, "on_each_pair's_order": {"agree": 3, "disagree": 0}}, "r²SCAN+rVV10 against rev-vdW-DF2": {"on_each_member's_sign": {"agree": 3, "disagree": 0}, "on_each_pair's_order": {"agree": 3, "disagree": 0}, "mean_difference": -0.141, "mean_absolute_difference_as_percent_of_the_mean_size": 11.5, "mean_absolute_difference_in_changes_between_members_as_percent_of_their_mean_size": 21.5}, "optB88-vdW against rev-vdW-DF2": {"on_each_member's_sign": {"agree": 3, "disagree": 0}, "on_each_pair's_order": {"agree": 3, "disagree": 0}, "mean_difference": -0.068, "mean_absolute_difference_as_percent_of_the_mean_size": 5.5, "mean_absolute_difference_in_changes_between_members_as_percent_of_their_mean_size": 36.7}, "RPBE against rev-vdW-DF2": {"on_each_member's_sign": {"agree": 3, "disagree": 0}, "on_each_pair's_order": {"agree": 3, "disagree": 0}, "mean_difference": 0.317, "mean_absolute_difference_as_percent_of_the_mean_size": 25.7, "mean_absolute_difference_in_changes_between_members_as_percent_of_their_mean_size": 43.0}}}]}